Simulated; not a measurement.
{"material": "Fd-3m ZrMo₂(111) on P-3m1 HfS₂(0001)", "family": "metals on semiconductors and insulators", "design": {"substrate": "HfS2", "film": "ZrMo2", "fit": 1}, "method": "One abrupt interface between two stoichiometric slabs in vacuum, at 0 K, with the film strained to the substrate. Indices are on the axes of each space group's standard setting. Each crystal was relaxed beforehand in r²SCAN+rVV10 in VASP. The learned potential PET-MAD ranked its faces and endings, and with D3 chose the arrangement, and but for magnetic metals and some other magnets set the film's thinning and inner displacements and each slab's far face, which DFT holds as they are. r²SCAN+rVV10 in our DFT code (PAW, 480 eV, dipole correction) relaxed up to 6 Å on each side of the interface, and the same atoms of each slab alone, for up to three pairs of endings. The values are those of the pair with the highest work of separation less the cost of its two cuts, which is the potential's less what the bare slabs gain in DFT. Band edges are those of the unstrained bulk crystals in HSE06, plus any spin–orbit shift from r²SCAN in VASP, lined up by the atoms' potentials in each slab's middle, and followed to the interface along any field there.", "check_against_measurements": {"summary": "The barriers were compared with published measurements on 249 pairs, whatever face was measured and with a pair's two barriers related by its measured gap, and were 0.45 eV off for electrons and 0.53 for holes (root mean square), with the largest misses on wide gaps. Their differences between two substrates under one metal beat predicting none, though for electrons only narrowly without the gaps of over 5 eV, but those between two metals on one substrate didn't: they were 0.44 eV off against 0.38, though 70% of those measured at 0.2 eV or more had the right sign. The works were compared with those of 62 pairs, mostly from liquid drops on ceramics or glass and then raised by 28% (the median by which the solid metals' calculated surface energies exceed their liquids' measured surface tensions), and were 0.76 J/m² too high on average, most of all on nitrides, SiC and diamond, and their differences were worse than predicting none (1.04 against 0.54 J/m²). The dipole is unchecked. Where two metals' barriers were calculated to differ by 0.65 eV or more, the measured difference was typically a third of that, so a ranking of metals is the calculation's, and may not hold in real contacts. The 25 electron barriers that were calculated at 0.6 eV or less, with 1.5 eV or more for holes, were 0.5 eV too low on average. About a fifth of the library was added after this comparison: most of its magnets, ordered alloys and semimetals, every crystal of over 24 atoms, and those with Pr, Nd or a noble gas. Eleven electron barriers with those metals, seven of them Cr's, were then 0.77 eV off, or 0.43 without Cr on BN, which was 2.2 eV too low. Three more were stopped unfinished.", "properties": {"electron barrier": {"bar": "missed, with an error in a change of substrate of 0.63 eV, against a bar of 0.40 and 1.31 for predicting no change", "least_change_taken_as_resolved": "0.65 eV"}, "hole barrier": {"bar": "missed, with an error in a change of substrate of 0.80 eV, against a bar of 0.40 and 1.71 for predicting no change", "least_change_taken_as_resolved": "0.8 eV"}}, "failed": {"a barrier's change between two metals on one substrate": "an error of 0.44 eV, against a bar of 0.40 and 0.38 for predicting no change", "work of separation": "an error in a change of 1.04 J/m², against a bar of 0.45 and 0.54 for predicting no change"}}, "known_limit": "Against measurements of liquid metals on crystals with a gap, this method's works of separation did worse than predicting no change. They are those of ideal, clean faces, and can be many times the measured ones, above all on diamond, SiC and nitrides.", "warnings": ["Nothing tests how far the two crystals would react in time, or whether this interface could be grown. Other faces, endings or oxygen contents can give very different values."], "caution": "Some of these results are doubtful; see the notes after them.", "substrate": {"formula": "HfS2", "space_group": "P-3m1", "lattice_lengths_A": [3.63, 3.63, 5.885], "face": "(0001)", "cells_in_the_ending": 1, "outer_planes_before_relaxing": "S, Hf at 1.4 Å, S at 2.9 Å", "on_the_relaxed_bare_face": "each element's outermost atom lies at a depth of 0.0 Å for S and 1.4 Å for Hf", "hse06_gap_eV": 1.85, "r2scan_rvv10_gap_without_spin_orbit_coupling_eV": 1.33, "spin_orbit_coupling_included": true, "bare_ionisation_energy_eV": 6.81, "bare_electron_affinity_eV": 4.96}, "film": {"formula": "ZrMo2", "space_group": "Fd-3m", "lattice_lengths_A": [7.587, 7.587, 7.587], "face": "(111)", "cells_in_the_ending": 1, "outer_planes_before_relaxing": "Zr, Mo at 0.5 Å, Zr at 1.1 Å, Mo₃ at 2.7 Å", "on_the_relaxed_bare_face": "each element's outermost atom lies at a depth of 0.0 Å for Zr and 0.5 Å for Mo", "note": "The lattice lengths are the unstrained crystal's, and the bare levels the strained film's.", "bare_work_function_eV": 3.47}, "fit": "3 cells of ZrMo₂(111) on 7 of HfS₂(0001), with [1-21] along [5-4-10], in 79.9 Å² and 138 atoms; the film is strained by +3.4% and +3.4% in the plane and −3.4% along its normal", "values": {"electron_barrier_eV": 0.27, "hole_barrier_eV": 1.57, "work_of_separation_J_per_m2": 1.97, "shortest_distance_across_A": 2.43, "interface_dipole_eV": -1.76}, "standard_errors": {"work_of_separation_J_per_m2": 0.06, "electron_barrier_eV": 0.2, "hole_barrier_eV": 0.2, "interface_dipole_eV": 0.64, "shortest_distance_across_A": 0.07}, "definitions": {"electron_barrier_eV": "The substrate's conduction edge less the Fermi level.", "hole_barrier_eV": "The Fermi level less the substrate's valence edge.", "work_of_separation_J_per_m2": "The energy to part the interface into two relaxed slabs, with the film still strained.", "shortest_distance_across_A": "The shortest distance between an atom of the substrate and one of the film.", "interface_dipole_eV": "How far joining raises the film's levels against the substrate's, from where a common vacuum level puts them.", "standard_errors": "Rough allowances for tied endings, a field in a slab, charge in r²SCAN's bands or a semimetal's gap on the k-mesh. They aren't statistical, and leave out the method's own error."}, "search": ["the learned potential PET-MAD, with D3's dispersion, relaxed 48 placings of 3 pairs of endings, and has a work of separation of 2.18 J/m² for this one", "HfS₂ ends, before relaxing and in one cell of its face, in S, Hf at 1.4 Å, S at 2.9 Å", "ZrMo₂ ends, before relaxing and in one cell of its face, in Zr, Mo at 0.5 Å, Zr at 1.1 Å, Mo₃ at 2.7 Å"], "other_endings": ["in the same DFT with ZrMo₂ ending in Mo₃, Zr at 1.6 Å, Mo at 2.2 Å, Zr at 2.7 Å, which ranks 0.05 J/m² behind: electron barrier 0.24 eV, hole barrier 1.61 eV, dipole −0.56 eV and work of separation 1.86 J/m², with a bare work function of 4.64 eV for ZrMo₂ and Mo–S nearest across (its joined cell's furthest atom, of S, moved 0.53 Å; less sure, for charge in r²SCAN's own bands)", "in the same DFT with ZrMo₂ ending in Zr, Mo₃ at 1.6 Å, which ranks 0.51 J/m² behind: electron barrier 0.30 eV, hole barrier 1.54 eV, dipole −2.24 eV and work of separation 1.52 J/m², with a bare work function of 3.03 eV for ZrMo₂ and Zr–S nearest across (its joined cell's furthest atom, of Zr, moved 1.72 Å; less sure, for a rearranged joined cell)", "another pair of endings ties with the first, in this ranking or in the potential's alone, so its values could have come first"], "bonding": "shortest distance across 2.43 Å (Zr–S, the film's atom first); contacts within 1.17 times their covalent radii and 0.7 Å of both atoms' shortest: Zr–S 12.5 per nm² at 2.43–2.72 Å, Mo–S 6.3 per nm² at 2.46–3.01 Å, Zr–Hf 1.3 per nm² at 3.32 Å", "structure": {"cell_A": [[-1.815, 9.431, 0.0], [-7.26, -6.287, 0.0], [0.0, 0.0, 46.08]], "symbols": "S Hf S S Hf S S Hf S S Hf S S Hf S S Hf S S Hf S S Hf S S Hf S S Hf S S Hf S S Hf S S Hf S S Hf S S Hf S S Hf S S Hf S S Hf S S Hf S S Hf S S Hf S S Hf S S Hf S S Hf S S Hf S S Hf S S Hf S S Hf S Mo Mo Mo Zr Mo Zr Mo Mo Mo Zr Mo Zr Mo Mo Mo Zr Mo Zr Mo Mo Mo Zr Mo Zr Mo Mo Mo Zr Mo Zr Mo Mo Mo Zr Mo Zr Mo Mo Mo Zr Mo Zr Mo Mo Mo Zr Mo Zr Mo Mo Mo Zr Mo Zr", "substrate_atoms": 84, "positions_from_the_learned_potential_A": [[-3.63, -2.1, 6.55], [-5.45, -3.16, 7.98], [-5.45, -1.06, 9.42], [-3.63, -2.1, 12.43], [-5.44, -3.14, 13.86], [-5.44, -1.05, 15.3], [-3.63, -2.1, 18.31], [-5.44, -3.14, 19.75], [-5.44, -1.05, 21.18], [-3.57, -2.2, 24.11], [-5.45, -3.14, 25.51], [-5.31, -1.06, 27.08], [-5.45, 1.04, 6.55], [-7.27, -0.01, 7.98], [-7.26, 2.09, 9.42], [-5.44, 1.05, 12.43], [-7.26, 0.0, 13.86], [-7.26, 2.1, 15.3], [-5.44, 1.05, 18.31], [-7.26, 0.0, 19.75], [-7.26, 2.1, 21.18], [-5.52, 0.97, 24.15], [-7.29, 0.02, 25.76], [-7.09, 2.1, 27.25], [-1.82, 1.04, 6.55], [-3.64, -0.01, 7.98], [-3.63, 2.09, 9.42], [-1.81, 1.05, 12.43], [-3.63, 0.0, 13.86], [-3.63, 2.1, 15.3], [-1.81, 1.05, 18.31], [-3.63, 0.0, 19.75], [-3.63, 2.1, 21.18], [-1.68, 1.03, 24.15], [-3.56, -0.09, 25.36], [-3.62, 2.09, 26.63], [-3.63, 4.18, 6.55], [-5.45, 3.13, 7.98], [-5.45, 5.23, 9.42], [-3.63, 4.19, 12.43], [-5.44, 3.14, 13.86], [-5.44, 5.24, 15.3], [-3.63, 4.19, 18.31], [-5.44, 3.14, 19.75], [-5.44, 5.24, 21.18], [-3.67, 4.31, 24.15], [-5.56, 3.14, 25.38], [-5.54, 5.16, 27.08], [-7.26, 4.18, 6.55], [-1.82, 9.42, 7.98], [-7.26, -4.2, 9.42], [-7.26, 4.19, 12.43], [0.0, 0.0, 13.86], [-7.26, -4.19, 15.3], [-7.26, 4.19, 18.31], [0.0, 0.0, 19.75], [-7.26, -4.19, 21.18], [-7.38, 4.19, 24.13], [-9.06, 3.12, 25.77], [-7.3, -4.06, 27.08], [-7.26, -2.1, 6.55], [-1.82, 3.13, 7.98], [-1.82, 5.23, 9.42], [-7.26, -2.1, 12.43], [-1.81, 3.14, 13.86], [-1.81, 5.24, 15.3], [-7.26, -2.1, 18.31], [-1.81, 3.14, 19.75], [-1.81, 5.24, 21.18], [-7.2, -1.98, 24.12], [-1.77, 3.26, 25.37], [-1.89, 5.12, 27.23], [-1.82, 7.33, 6.55], [-3.64, 6.27, 7.98], [-1.82, -1.06, 9.42], [-1.81, 7.33, 12.43], [-3.63, 6.29, 13.86], [-1.81, -1.05, 15.3], [-1.81, 7.33, 18.31], [-3.63, 6.29, 19.75], [-1.81, -1.05, 21.18], [-1.81, 7.34, 24.31], [-3.61, 6.32, 25.75], [-1.91, -0.91, 27.23], [-1.79, 0.07, 39.53], [-4.61, -0.47, 39.52], [-4.55, 6.77, 39.53], [-5.47, -3.12, 38.14], [-3.05, -1.03, 37.57], [-6.08, 0.02, 37.02], [-4.26, -2.07, 35.46], [-6.98, -2.6, 35.46], [-3.35, 0.54, 35.46], [-6.08, 0.02, 33.86], [-5.47, -3.12, 33.31], [-3.05, -1.04, 32.83], [-6.68, -4.18, 31.21], [-5.75, 5.8, 31.22], [-5.79, -1.54, 31.22], [-3.02, -1.0, 29.7], [-0.63, 1.12, 29.19], [-5.46, -3.11, 28.74], [-5.42, 4.26, 39.53], [-8.24, 3.72, 39.52], [-6.36, 1.53, 39.53], [-1.84, 7.36, 38.14], [-6.68, 3.17, 37.57], [-0.63, 1.07, 37.02], [-7.89, 2.12, 35.46], [-3.35, 7.88, 35.46], [-6.98, 4.73, 35.46], [-0.63, 1.07, 33.86], [-1.84, 7.36, 33.34], [-6.69, 3.18, 32.83], [-3.03, 6.33, 31.23], [-7.6, 0.55, 31.23], [-2.13, 8.9, 31.23], [-6.68, 3.14, 29.7], [-4.3, 5.23, 29.19], [-1.84, 7.35, 28.62], [-7.24, -0.98, 39.53], [-2.8, 4.76, 39.52], [-0.92, 2.57, 39.53], [-3.66, 2.12, 38.14], [-1.24, 4.21, 37.57], [-4.26, 5.26, 37.02], [-2.44, 3.16, 35.46], [-5.17, 2.64, 35.46], [-1.54, 5.78, 35.46], [-4.26, 5.26, 33.86], [-3.65, 2.12, 33.36], [-1.22, 4.22, 32.83], [-4.89, 1.07, 31.32], [-2.13, 1.57, 31.32], [-3.95, 3.71, 31.33], [-1.26, 4.24, 29.7], [-6.03, 0.05, 29.16], [-3.66, 2.14, 29.05]], "relaxed_positions_A": [[-3.63, -2.1, 6.55], [-5.45, -3.16, 7.98], [-5.45, -1.06, 9.42], [-3.63, -2.1, 12.43], [-5.44, -3.14, 13.86], [-5.44, -1.05, 15.3], [-3.63, -2.1, 18.31], [-5.44, -3.14, 19.75], [-5.44, -1.05, 21.18], [-3.55, -2.21, 24.14], [-5.45, -3.16, 25.47], [-5.27, -1.07, 27.07], [-5.45, 1.04, 6.55], [-7.27, -0.01, 7.98], [-7.26, 2.09, 9.42], [-5.44, 1.05, 12.43], [-7.26, 0.0, 13.86], [-7.26, 2.1, 15.3], [-5.44, 1.05, 18.31], [-7.26, 0.0, 19.75], [-7.26, 2.1, 21.18], [-5.57, 0.9, 24.24], [-7.38, -0.04, 25.94], [-6.98, 2.05, 27.36], [-1.82, 1.04, 6.55], [-3.64, -0.01, 7.98], [-3.63, 2.09, 9.42], [-1.81, 1.05, 12.43], [-3.63, 0.0, 13.86], [-3.63, 2.1, 15.3], [-1.81, 1.05, 18.31], [-3.63, 0.0, 19.75], [-3.63, 2.1, 21.18], [-1.61, 1.03, 24.22], [-3.5, -0.08, 25.36], [-3.61, 2.06, 26.65], [-3.63, 4.18, 6.55], [-5.45, 3.13, 7.98], [-5.45, 5.23, 9.42], [-3.63, 4.19, 12.43], [-5.44, 3.14, 13.86], [-5.44, 5.24, 15.3], [-3.63, 4.19, 18.31], [-5.44, 3.14, 19.75], [-5.44, 5.24, 21.18], [-3.72, 4.35, 24.24], [-5.56, 3.07, 25.44], [-5.59, 5.14, 27.1], [-7.26, 4.18, 6.55], [-1.82, 9.42, 7.98], [-7.26, -4.2, 9.42], [-7.26, 4.19, 12.43], [0.0, 0.0, 13.86], [-7.26, -4.19, 15.3], [-7.26, 4.19, 18.31], [0.0, 0.0, 19.75], [-7.26, -4.19, 21.18], [-7.38, 4.15, 24.17], [-8.97, 3.07, 25.94], [-7.29, -4.02, 27.07], [-7.26, -2.1, 6.55], [-1.82, 3.13, 7.98], [-1.82, 5.23, 9.42], [-7.26, -2.1, 12.43], [-1.81, 3.14, 13.86], [-1.81, 5.24, 15.3], [-7.26, -2.1, 18.31], [-1.81, 3.14, 19.75], [-1.81, 5.24, 21.18], [-7.22, -1.97, 24.17], [-1.82, 3.28, 25.41], [-1.99, 5.03, 27.32], [-1.82, 7.33, 6.55], [-3.64, 6.27, 7.98], [-1.82, -1.06, 9.42], [-1.81, 7.33, 12.43], [-3.63, 6.29, 13.86], [-1.81, -1.05, 15.3], [-1.81, 7.33, 18.31], [-3.63, 6.29, 19.75], [-1.81, -1.05, 21.18], [-1.81, 7.34, 24.43], [-3.62, 6.39, 25.91], [-1.95, -0.83, 27.29], [-1.8, 0.1, 39.59], [-4.62, -0.44, 39.58], [-4.56, 6.8, 39.59], [-5.48, -3.09, 38.2], [-3.06, -0.99, 37.63], [-6.09, 0.05, 37.07], [-4.27, -2.04, 35.51], [-6.99, -2.57, 35.52], [-3.37, 0.58, 35.51], [-6.09, 0.05, 33.91], [-5.49, -3.09, 33.39], [-3.06, -1.0, 32.88], [-6.69, -4.15, 31.25], [-5.78, 5.85, 31.25], [-5.79, -1.5, 31.27], [-3.03, -0.95, 29.78], [-0.57, 1.13, 29.18], [-5.47, -3.07, 28.78], [-5.43, 4.3, 39.59], [-8.25, 3.75, 39.58], [-6.38, 1.56, 39.59], [-1.85, 7.39, 38.2], [-6.69, 3.2, 37.63], [-0.64, 1.1, 37.07], [-7.9, 2.15, 35.51], [-3.36, 7.91, 35.52], [-7.0, 4.77, 35.51], [-0.64, 1.1, 33.91], [-1.85, 7.39, 33.4], [-6.69, 3.2, 32.88], [-3.05, 6.37, 31.29], [-7.62, 0.57, 31.27], [-2.13, 8.93, 31.28], [-6.68, 3.18, 29.78], [-4.3, 5.3, 29.22], [-1.84, 7.36, 28.68], [-7.25, -0.94, 39.59], [-2.81, 4.8, 39.58], [-0.93, 2.61, 39.59], [-3.67, 2.15, 38.2], [-1.25, 4.25, 37.63], [-4.27, 5.29, 37.07], [-2.46, 3.2, 35.51], [-5.18, 2.67, 35.52], [-1.55, 5.82, 35.51], [-4.27, 5.29, 33.91], [-3.67, 2.15, 33.41], [-1.24, 4.24, 32.88], [-4.91, 1.08, 31.33], [-2.12, 1.61, 31.34], [-3.97, 3.76, 31.34], [-1.26, 4.26, 29.8], [-6.1, 0.07, 29.12], [-3.65, 2.17, 29.08]], "largest_force_eV_per_A": 0.121}, "notes_on_the_results": {"warnings": ["The Fermi level has reached r²SCAN's own conduction band, whose carriers hold it back, so the barriers are less sure. The edges are read just behind the relaxed atoms."]}, "run_times": ["structure search with the learned potential PET-MAD and D3 (138 atoms): 271 s on 16 vCPUs (AMD EPYC).", "r²SCAN+rVV10 potentials and edges of a bulk crystal in our DFT code (3 atoms): 5 s on 16 vCPUs (AMD EPYC).", "HSE06 band edges of a bulk crystal in our DFT code (3 atoms): 8 s on 16 vCPUs (AMD EPYC).", "r²SCAN+rVV10 relaxation of a slab in our DFT code, 8 runs (54 to 138 atoms): 29 to 1,287 s each on 16 vCPUs (AMD EPYC, Intel Xeon).", "r²SCAN+rVV10 single point of a slab in our DFT code, 7 runs (54 to 138 atoms): 49 to 432 s each on 16 vCPUs (AMD EPYC, Intel Xeon)."]}